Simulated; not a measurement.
{"material": "Fm-3m MgO(100) on Fd-3m C(111)", "family": "junctions of semiconductors and insulators", "design": {"substrate": "C", "film": "MgO", "fit": 1}, "method": "One abrupt interface between two stoichiometric slabs in vacuum, at 0 K, with the film strained to the substrate. Indices are on the axes of each space group's standard setting. Each crystal was relaxed beforehand in r²SCAN+rVV10 in VASP. The learned potential PET-MAD ranked its faces and endings, and with D3 chose the arrangement, and but for magnetic metals and some other magnets set the film's thinning and inner displacements and each slab's far face, which DFT holds as they are. r²SCAN+rVV10 in our DFT code (PAW, 480 eV, dipole correction) relaxed up to 6 Å on each side of the interface, and the same atoms of each slab alone, for up to three pairs of endings. The values are those of the pair with the highest work of separation less the cost of its two cuts, which is the potential's less what the bare slabs gain in DFT. Band edges are those of the unstrained bulk crystals in HSE06, plus any spin–orbit shift from r²SCAN in VASP, lined up by the atoms' potentials in each slab's middle, and followed to the interface along any field there.", "check_against_measurements": {"summary": "The valence offsets were compared with published measurements on 103 pairs, whatever face was measured, and the conduction offsets on 40, many of them derived from measured gaps. They were 0.91 and 0.93 eV off (root mean square). Half of the valence offsets were within 0.38 eV, but 19 missed by over 1 eV, and the worst by 3.9 eV. Sorted afterwards, those with a face that is said to be made neutral by a partly filled plane, or with a warning of a field, did no better than predicting no change, and those with a gap of over 6 eV were about 1.2 eV off. The work and the dipole are unchecked. About a fifth of the library was added after this comparison: most of its magnets, ordered alloys and semimetals, every crystal of over 24 atoms, and those with Pr, Nd or a noble gas.", "properties": {"valence offset": {"bar": "missed, with a mean error in a change of 0.92 eV, against a bar of 0.35 and 1.76 for predicting no change", "least_change_taken_as_resolved": "0.95 eV"}, "conduction offset": {"bar": "missed, with a mean error in a change of 0.70 eV, against a bar of 0.35 and 1.42 for predicting no change", "least_change_taken_as_resolved": "0.95 eV"}}}, "warnings": ["Nothing tests how far the two crystals would react in time, or whether this interface could be grown. Other faces, endings or oxygen contents can give very different values."], "caution": "Some of these results are doubtful; see the notes after them.", "substrate": {"formula": "C", "space_group": "Fd-3m", "lattice_lengths_A": [3.559, 3.559, 3.559], "face": "(111)", "cells_in_the_ending": 1, "outer_planes_before_relaxing": "C, C at 0.5 Å, C at 2.1 Å, C at 2.6 Å", "hse06_gap_eV": 5.3, "r2scan_rvv10_gap_without_spin_orbit_coupling_eV": 4.34, "spin_orbit_coupling_included": false, "bare_ionisation_energy_eV": 6.35, "bare_electron_affinity_eV": 1.04}, "film": {"formula": "MgO", "space_group": "Fm-3m", "lattice_lengths_A": [4.185, 4.185, 4.185], "face": "(100)", "cells_in_the_ending": 1, "outer_planes_before_relaxing": "MgO, MgO at 2.1 Å", "on_the_relaxed_bare_face": "each element's outermost atom lies at a depth of 0.0 Å for O and 0.0 Å for Mg", "note": "The lattice lengths are the unstrained crystal's, and the bare levels the strained film's.", "hse06_gap_eV": 6.69, "r2scan_rvv10_gap_without_spin_orbit_coupling_eV": 5.78, "spin_orbit_coupling_included": false, "bare_ionisation_energy_eV": 6.39, "bare_electron_affinity_eV": -0.31}, "fit": "3 cells of MgO(100) on 5 of C(111), with [001] along [1-21], in 27.4 Å² and 129 atoms; the film is strained by +4.2% and +0.2% in the plane and −0.9% along its normal", "values": {"shortest_distance_across_A": 1.48}, "standard_errors": {}, "definitions": {"shortest_distance_across_A": "The shortest distance between an atom of the substrate and one of the film."}, "search": ["the learned potential PET-MAD, with D3's dispersion, relaxed 32 placings, and has a work of separation of 0.89 J/m² for this one", "C ends, before relaxing and in one cell of its face, in C, C at 0.5 Å, C at 2.1 Å, C at 2.6 Å", "MgO ends, before relaxing and in one cell of its face, in MgO, MgO at 2.1 Å", "the far face of C, away from the interface, is capped with hydrogen, which the count of atoms includes"], "bonding": "shortest distance across 1.48 Å (O–C, the film's atom first); contacts within 1.17 times their covalent radii and 0.7 Å of both atoms' shortest: O–C 3.6 per nm² at 1.48 Å, Mg–C 10.9 per nm² at 2.19–2.49 Å", "structure": {"cell_A": [[0.0, 4.359, 0.0], [-6.291, -2.179, 0.0], [0.0, 0.0, 46.08]], "symbols": "C C C C C C C C C C C C C C H C C C C C C C C C C C C C C H C C C C C C C C C C C C C C H C C C C C C C C C C C C C C H C C C C C C C C C C C C C C H Mg O Mg O Mg O Mg O Mg O Mg O Mg O Mg O Mg O Mg O Mg O Mg O Mg O Mg O Mg O Mg O Mg O Mg O Mg O Mg O Mg O Mg O Mg O Mg O Mg O Mg O Mg O", "substrate_atoms": 75, "positions_from_the_learned_potential_A": [[-3.77, 0.73, 7.71], [-5.03, 1.45, 8.19], [-5.03, 1.45, 9.73], [-5.03, -0.0, 10.25], [-5.03, -0.0, 11.78], [-3.77, 0.73, 12.3], [-3.77, 0.73, 13.84], [-5.03, 1.45, 14.35], [-5.03, 1.45, 15.89], [-5.03, -0.0, 16.41], [-5.03, 0.0, 17.95], [-3.78, 0.73, 18.45], [-3.76, 0.72, 20.07], [-5.04, 1.45, 20.57], [-3.77, 0.73, 6.61], [-1.26, 0.73, 7.71], [-2.52, 1.45, 8.19], [-2.52, 1.45, 9.73], [-2.52, -0.0, 10.25], [-2.52, -0.0, 11.78], [-1.26, 0.73, 12.3], [-1.26, 0.73, 13.84], [-2.52, 1.45, 14.35], [-2.52, 1.45, 15.89], [-2.52, -0.0, 16.41], [-2.52, 0.0, 17.96], [-1.26, 0.73, 18.45], [-1.26, 0.72, 20.12], [-2.52, 1.45, 20.51], [-1.26, 0.73, 6.61], [-2.52, 2.91, 7.71], [-3.77, -0.73, 8.19], [-3.77, -0.73, 9.73], [-3.77, 2.18, 10.25], [-3.77, 2.18, 11.78], [-2.52, 2.91, 12.3], [-2.52, 2.91, 13.84], [-3.77, -0.73, 14.35], [-3.77, -0.73, 15.89], [-3.77, 2.18, 16.41], [-3.77, 2.18, 17.95], [-2.52, 2.91, 18.44], [-2.51, 2.9, 20.11], [-3.77, -0.73, 20.34], [-2.51, 2.91, 6.61], [-5.03, -1.45, 7.71], [-6.29, -0.73, 8.19], [-6.29, -0.73, 9.73], [-6.29, 2.18, 10.25], [0.0, 0.0, 11.78], [-5.03, -1.45, 12.3], [-5.03, -1.45, 13.84], [-6.29, -0.73, 14.35], [-6.29, -0.73, 15.89], [0.0, 0.0, 16.41], [-0.0, -0.0, 17.95], [-5.03, -1.46, 18.43], [-5.03, -1.44, 20.06], [-6.28, -0.73, 20.42], [-5.03, -1.45, 6.61], [-6.29, 0.73, 7.71], [-1.26, 3.63, 8.19], [-1.26, 3.63, 9.73], [-1.26, 2.18, 10.25], [-1.26, 2.18, 11.78], [-0.0, 2.91, 12.3], [-0.0, 2.91, 13.84], [-1.26, 3.63, 14.35], [-1.26, 3.63, 15.89], [-1.26, 2.18, 16.41], [-1.26, 2.18, 17.96], [-6.28, 0.73, 18.46], [-0.01, 2.9, 20.06], [-1.25, 3.63, 20.52], [-6.29, 0.73, 6.61], [-5.18, -0.7, 39.45], [-5.18, 1.48, 39.47], [-5.18, 1.48, 37.39], [-5.18, -0.7, 37.37], [-5.18, -0.7, 35.31], [-5.18, 1.48, 35.3], [-5.18, 1.48, 33.24], [-3.08, 1.48, 33.24], [-5.18, -0.7, 31.16], [-5.18, 1.48, 31.16], [-5.18, 1.48, 29.09], [-0.98, 3.66, 29.09], [-5.17, -0.7, 27.02], [-5.18, 1.48, 27.05], [-5.18, 1.48, 25.05], [-5.17, -0.7, 24.95], [-5.2, -0.7, 22.59], [-5.06, 1.47, 22.05], [-3.08, 1.48, 39.45], [-3.08, -0.7, 39.47], [-3.08, -0.7, 37.39], [-3.08, 1.48, 37.37], [-3.08, 1.48, 35.31], [-3.08, -0.7, 35.3], [-3.08, -0.7, 33.24], [-0.98, 3.66, 33.24], [-3.08, 1.48, 31.16], [-3.08, -0.7, 31.16], [-3.08, -0.7, 29.09], [-5.18, -0.7, 29.09], [-3.07, 1.48, 27.0], [-3.08, -0.7, 27.02], [-3.11, -0.7, 24.9], [-3.14, 1.48, 24.92], [-2.94, 1.48, 22.71], [-3.16, -0.7, 22.93], [-0.98, 3.66, 39.45], [-0.98, 1.48, 39.47], [-0.98, 1.48, 37.39], [-0.98, 3.66, 37.37], [-0.98, 3.66, 35.31], [-0.98, 1.48, 35.3], [-0.98, 1.48, 33.24], [-5.18, -0.7, 33.24], [-0.98, 3.66, 31.16], [-0.98, 1.48, 31.16], [-0.98, 1.48, 29.09], [-3.08, 1.48, 29.09], [-1.0, 3.66, 27.0], [-0.99, 1.48, 27.02], [-0.96, 1.48, 24.93], [-0.93, 3.66, 24.93], [-1.12, 3.66, 22.73], [-0.91, 1.48, 22.99]], "relaxed_positions_A": [[-3.77, 0.73, 7.71], [-5.03, 1.45, 8.19], [-5.03, 1.45, 9.73], [-5.03, -0.0, 10.25], [-5.03, 0.0, 11.78], [-3.77, 0.73, 12.3], [-3.77, 0.73, 13.84], [-5.03, 1.45, 14.35], [-5.03, 1.45, 15.89], [-5.03, 0.0, 16.41], [-5.03, -0.0, 17.95], [-3.78, 0.73, 18.45], [-3.76, 0.71, 20.05], [-5.04, 1.43, 20.57], [-3.77, 0.73, 6.61], [-1.26, 0.73, 7.71], [-2.52, 1.45, 8.19], [-2.52, 1.45, 9.73], [-2.52, -0.0, 10.25], [-2.52, 0.0, 11.78], [-1.26, 0.73, 12.3], [-1.26, 0.73, 13.84], [-2.52, 1.45, 14.35], [-2.52, 1.45, 15.89], [-2.52, 0.0, 16.41], [-2.52, 0.0, 17.96], [-1.26, 0.73, 18.46], [-1.26, 0.72, 20.1], [-2.52, 1.44, 20.51], [-1.26, 0.73, 6.61], [-2.52, 2.91, 7.71], [-3.77, -0.73, 8.19], [-3.77, -0.73, 9.73], [-3.77, 2.18, 10.25], [-3.77, 2.18, 11.78], [-2.52, 2.91, 12.3], [-2.52, 2.91, 13.84], [-3.77, -0.73, 14.35], [-3.77, -0.73, 15.89], [-3.77, 2.18, 16.41], [-3.77, 2.18, 17.95], [-2.52, 2.91, 18.45], [-2.51, 2.89, 20.11], [-3.76, -0.75, 20.32], [-2.51, 2.91, 6.61], [-5.03, -1.45, 7.71], [-6.29, -0.73, 8.19], [-6.29, -0.73, 9.73], [-6.29, 2.18, 10.25], [0.0, 0.0, 11.78], [-5.03, -1.45, 12.3], [-5.03, -1.45, 13.84], [-6.29, -0.73, 14.35], [-6.29, -0.73, 15.89], [0.0, 0.0, 16.41], [-0.0, -0.0, 17.96], [-5.03, -1.46, 18.43], [-5.04, -1.46, 20.06], [-6.29, -0.74, 20.41], [-5.03, -1.45, 6.61], [-6.29, 0.73, 7.71], [-1.26, 3.63, 8.19], [-1.26, 3.63, 9.73], [-1.26, 2.18, 10.25], [-1.26, 2.18, 11.78], [0.0, 2.91, 12.3], [0.0, 2.91, 13.84], [-1.26, 3.63, 14.35], [-1.26, 3.63, 15.89], [-1.26, 2.18, 16.41], [-1.26, 2.18, 17.97], [-6.29, 0.73, 18.46], [-0.02, 2.89, 20.05], [-1.26, 3.62, 20.52], [-6.29, 0.73, 6.61], [-5.17, -0.74, 39.44], [-5.17, 1.44, 39.47], [-5.18, 1.44, 37.38], [-5.18, -0.74, 37.36], [-5.18, -0.74, 35.31], [-5.18, 1.44, 35.29], [-5.17, 1.44, 33.23], [-3.08, 1.44, 33.23], [-5.17, -0.74, 31.16], [-5.17, 1.44, 31.16], [-5.17, 1.44, 29.08], [-0.98, 3.62, 29.08], [-5.17, -0.74, 27.01], [-5.17, 1.44, 27.03], [-5.17, 1.44, 25.03], [-5.17, -0.74, 24.92], [-5.2, -0.74, 22.64], [-5.06, 1.43, 22.06], [-3.08, 1.44, 39.44], [-3.08, -0.74, 39.47], [-3.08, -0.74, 37.38], [-3.08, 1.44, 37.36], [-3.08, 1.44, 35.31], [-3.08, -0.74, 35.29], [-3.08, -0.74, 33.23], [-0.98, 3.62, 33.23], [-3.08, 1.44, 31.16], [-3.08, -0.74, 31.16], [-3.08, -0.74, 29.08], [-5.17, -0.74, 29.08], [-3.07, 1.44, 27.0], [-3.07, -0.74, 27.0], [-3.1, -0.74, 24.89], [-3.13, 1.44, 24.9], [-2.94, 1.44, 22.7], [-3.16, -0.74, 22.9], [-0.98, 3.62, 39.44], [-0.98, 1.44, 39.47], [-0.98, 1.44, 37.38], [-0.98, 3.62, 37.36], [-0.98, 3.62, 35.31], [-0.98, 1.44, 35.29], [-0.98, 1.44, 33.23], [-5.17, -0.74, 33.23], [-0.98, 3.62, 31.16], [-0.98, 1.44, 31.16], [-0.98, 1.44, 29.08], [-3.08, 1.44, 29.08], [-0.99, 3.62, 27.0], [-0.98, 1.44, 27.0], [-0.96, 1.44, 24.92], [-0.93, 3.62, 24.9], [-1.11, 3.62, 22.71], [-0.91, 1.44, 22.97]], "largest_force_eV_per_A": 0.072}, "notes_on_the_results": {"known_limit": "Our DFT code often warns that a k-mesh, which is shifted off Γ, lacks the crystal's symmetry. For 107 bulk crystals with that warning, the HSE06 gaps were within 0.1 eV of VASP's. Its effect on the slabs is untested. ", "warnings": ["Alone, the slab of C has states deep in its gap, as a face that isn't fully reconstructed does. Its bare levels, the dipole and the work may therefore be far from a real surface's, and so may the line-up where the crystals hardly bond.", "The joined cell has next to no gap in r²SCAN, so the offsets depend on how the states there are filled."]}, "run_times": ["structure search with the learned potential PET-MAD and D3 (129 atoms): 433 s on 16 vCPUs (AMD EPYC).", "r²SCAN+rVV10 potentials and edges of a bulk crystal in our DFT code, 2 runs (2 atoms): 6 to 7 s each on 16 vCPUs (AMD EPYC, Intel Xeon).", "HSE06 band edges of a bulk crystal in our DFT code, 2 runs (2 atoms): 4 s each on 16 vCPUs (AMD EPYC).", "r²SCAN+rVV10 relaxation of a slab in our DFT code, 3 runs (54 to 129 atoms): 66 to 448 s each on 16 vCPUs (AMD EPYC).", "r²SCAN+rVV10 single point of a slab in our DFT code, 3 runs (54 to 129 atoms): 16 to 83 s each on 16 vCPUs (AMD EPYC)."]}